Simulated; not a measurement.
{"formula": "Nb5In", "space_group": "Cmmm", "property": "plasma frequency and Fermi velocity", "method": {"name": "r²SCAN", "program": "The DFT code and BoltzTraP2 26.3.1", "known_error": "In our tests on 28 metals, its plasma frequencies missed the measured ones by 13% in the median and were mostly too high, most of all in the magnets Fe and FeSn, at 1.7 and 2.6 times the measured."}, "notes": ["BoltzTraP2 interpolated the bands from 2106 irreducible k-points. The sums over the Fermi surface are at 300 K, without spin–orbit coupling. The plasma frequency is Drude's, unscreened. All electrons are taken to have one mean free path λ, which isn't calculated. Correlations that make electrons heavier are left out."], "values": {"plasma_frequency_eV": 4.21, "rms_fermi_velocity_1e5_m_per_s": 4.0, "resistivity_times_mean_free_path_1e-16_ohm_m2": 11.8, "lowest_plasma_frequency_eV": 3.65, "highest_plasma_frequency_eV": 4.95, "resistivity_times_mean_free_path_along_best_axis_1e-16_ohm_m2": 8.98, "resistivity_times_mean_free_path_along_worst_axis_1e-16_ohm_m2": 15.1}, "structure": {"cell": {"a": 4.664, "b": 13.725, "c": 3.465}, "sites": [["Nb", "2a", 0, 0, 0], ["Nb", "4i", 0, 0.3234, 0], ["Nb", "4j", 0, 0.1615, 0.5], ["In", "2c", 0.5, 0, 0.5]], "relaxed_in": "r²SCAN", "starting_structure": "a guess, made by putting other elements into a known structure and scaling its cell"}, "ground_state": {"method": "r²SCAN", "program": "dft", "energy_above_hull_meV_per_atom": 8, "magnetic_order": "none"}, "notes_on_the_results": {"notes": ["The plasma frequency is 4.95 eV along c, 3.90 along b and 3.65 along a, with a root mean square of 4.21. On their own k-mesh, these sums have 0.78 states per eV and atom at the Fermi level.", "The resistivity times λ is 8.98 × 10⁻¹⁶ Ω m² along c, 13.2 along b and 15.1 along a, with a harmonic mean of 11.8."]}, "run_times": {"this_property": ["r²SCAN single point with band energies (6 atoms, 384 k-points, bands at 126 k-points): 21 s on 4 vCPUs (Intel Xeon).", "r²SCAN single point with band energies, 6 runs (6 atoms, 384 k-points): from 4 s to 11 s (both of those: bands at 320 k-points) on 16 vCPUs, summing to 52 s.", "BoltzTraP2, band interpolation and Boltzmann transport, 4 runs (6 atoms, 6 bands): from 4 s (126 irreducible k-points) to 23 s (2,106 irreducible k-points) on 4 vCPUs (Intel Xeon), summing to 38 s.", "Together these used 18 vCPU-minutes."]}}